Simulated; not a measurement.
{"material": "I-42m Cu₂CdSnS₄(001) on P-3m1 CaMg₂Bi₂(0001)", "family": "junctions of semiconductors and insulators", "design": {"substrate": "CaMg2Bi2", "film": "Cu2CdSnS4", "fit": 1}, "method": "One abrupt interface between two stoichiometric slabs in vacuum, at 0 K, with the film strained to the substrate. Indices are on the axes of each space group's standard setting. Each crystal was relaxed beforehand in r²SCAN+rVV10 in VASP. The learned potential PET-MAD ranked its faces and endings, and with D3 chose the arrangement, and but for magnetic metals and some other magnets set the film's thinning and inner displacements and each slab's far face, which DFT holds as they are. r²SCAN+rVV10 in our DFT code (PAW, 480 eV, dipole correction) relaxed up to 6 Å on each side of the interface, and the same atoms of each slab alone, for up to three pairs of endings. The values are those of the pair with the highest work of separation less the cost of its two cuts, which is the potential's less what the bare slabs gain in DFT. Band edges are those of the unstrained bulk crystals in HSE06, plus any spin–orbit shift, lined up by the atoms' potentials in each slab's middle, and followed to the interface along any field there. The spin–orbit shifts of CaMg₂Bi₂ are HSE06's own, on that build. They're how far the whole zone's edges move, against the mean potential, when the coupling is turned on. The spin–orbit shifts of Cu₂CdSnS₄ are from r²SCAN in VASP.", "check_against_measurements": {"summary": "The valence offsets were compared with published measurements on 103 pairs, whatever face was measured, and the conduction offsets on 40, many of them derived from measured gaps. They were 0.91 and 0.93 eV off (root mean square). Half of the valence offsets were within 0.38 eV, but 19 missed by over 1 eV, and the worst by 3.9 eV. Sorted afterwards, those with a face that is said to be made neutral by a partly filled plane, or with a warning of a field, did no better than predicting no change, and those with a gap of over 6 eV were about 1.2 eV off. The work and the dipole are unchecked. About a fifth of the library was added after this comparison: most of its magnets, ordered alloys and semimetals, every crystal of over 24 atoms, and those with Pr, Nd or a noble gas.", "properties": {"valence offset": {"bar": "missed, with a mean error in a change of 0.92 eV, against a bar of 0.35 and 1.76 for predicting no change", "least_change_taken_as_resolved": "0.95 eV"}, "conduction offset": {"bar": "missed, with a mean error in a change of 0.70 eV, against a bar of 0.35 and 1.42 for predicting no change", "least_change_taken_as_resolved": "0.95 eV"}}}, "known_limit": "Our DFT code often warns that a k-mesh, which is shifted off Γ, lacks the crystal's symmetry. For 107 bulk crystals with that warning, the HSE06 gaps were within 0.1 eV of VASP's. Its effect on the slabs is untested.", "warnings": ["Nothing tests how far the two crystals would react in time, or whether this interface could be grown. Other faces, endings or oxygen contents can give very different values."], "caution": "Some of these results are doubtful; see the notes after them.", "substrate": {"formula": "CaMg2Bi2", "space_group": "P-3m1", "lattice_lengths_A": [4.734, 4.734, 7.651], "face": "(0001)", "cells_in_the_ending": 1, "outer_planes_before_relaxing": "Mg, Bi at 1.0 Å, Ca at 2.8 Å", "on_the_relaxed_bare_face": "each element's outermost atom lies at a depth of 0.0 Å for Mg, 0.6 Å for Bi and 2.6 Å for Ca", "hse06_gap_eV": 0.5, "r2scan_rvv10_gap_without_spin_orbit_coupling_eV": 1.05, "spin_orbit_coupling_included": true, "bare_ionisation_energy_eV": 3.22, "bare_electron_affinity_eV": 2.72}, "film": {"formula": "Cu2CdSnS4", "space_group": "I-42m", "lattice_lengths_A": [5.559, 5.559, 10.857], "face": "(001)", "cells_in_the_ending": 1, "outer_planes_before_relaxing": "Cu, S₂ at 1.2 Å, CdSn at 2.7 Å (the cut goes through a plane of Cu₂, and leaves it partly filled, with Cu)", "on_the_relaxed_bare_face": "each element's outermost atom lies at a depth of 0.0 Å for Cu, 0.1 Å for S, 1.5 Å for Cd and 1.6 Å for Sn", "note": "The lattice lengths are the unstrained crystal's, and the bare levels the strained film's.", "hse06_gap_eV": 1.07, "r2scan_rvv10_gap_without_spin_orbit_coupling_eV": 0.29, "spin_orbit_coupling_included": true, "bare_ionisation_energy_eV": 5.59, "bare_electron_affinity_eV": 4.52}, "fit": "3 cells of Cu₂CdSnS₄(001) on 5 of CaMg₂Bi₂(0001), with [1-10] along [1-100], in 97.0 Å² and 195 atoms; the film is strained by +4.3% and +0.4% in the plane and −3.1% along its normal", "values": {"valence_offset_eV": null, "conduction_offset_eV": null, "work_of_separation_J_per_m2": 0.7, "shortest_distance_across_A": 2.52, "interface_dipole_eV": null, "alignment": null}, "standard_errors": {"valence_offset_eV": null, "conduction_offset_eV": null, "interface_dipole_eV": null}, "definitions": {"valence_offset_eV": "The film's valence edge less the substrate's.", "conduction_offset_eV": "The film's conduction edge less the substrate's.", "work_of_separation_J_per_m2": "The energy to part the interface into two relaxed slabs, with the film still strained.", "shortest_distance_across_A": "The shortest distance between an atom of the substrate and one of the film.", "interface_dipole_eV": "How far joining raises the film's levels against the substrate's, from where a common vacuum level puts them.", "standard_errors": "Rough allowances for tied endings, a field in a slab, charge in r²SCAN's bands or a semimetal's gap on the k-mesh. They aren't statistical, and leave out the method's own error."}, "search": ["the learned potential PET-MAD, with D3's dispersion, relaxed 32 placings, and has a work of separation of 0.76 J/m² for this one", "CaMg₂Bi₂ ends, before relaxing and in one cell of its face, in Mg, Bi at 1.0 Å, Ca at 2.8 Å", "Cu₂CdSnS₄ ends, before relaxing and in one cell of its face, in Cu, S₂ at 1.2 Å, CdSn at 2.7 Å (the cut goes through a plane of Cu₂, and leaves it partly filled, with Cu)"], "other_endings": [], "bonding": "shortest distance across 2.52 Å (S–Mg, the film's atom first); contacts within 1.17 times their covalent radii and 0.7 Å of both atoms' shortest: S–Mg 5.2 per nm² at 2.52–2.74 Å, Cu–Mg 5.2 per nm² at 2.60–3.16 Å, Cu–Bi 3.1 per nm² at 2.66–2.71 Å", "structure": {"cell_A": [[0.0, 8.2, 0.0], [-11.835, -4.1, 0.0], [0.0, 0.0, 60.48]], "symbols": "Mg Bi Ca Bi Mg Mg Bi Ca Bi Mg Mg Bi Ca Bi Mg Mg Bi Ca Bi Mg Mg Bi Ca Bi Mg Mg Bi Ca Bi Mg Mg Bi Ca Bi Mg Mg Bi Ca Bi Mg Mg Bi Ca Bi Mg Mg Bi Ca Bi Mg Mg Bi Ca Bi Mg Mg Bi Ca Bi Mg Mg Bi Ca Bi Mg Mg Bi Ca Bi Mg Mg Bi Ca Bi Mg Cu S S Cd Sn S S Cu Cu S S Cd Sn S S Cu Cu S S Cd Sn S S Cu Cu S S Cd Sn S S Cu Cu S S Cd Sn S S Cu Cu S S Cd Sn S S Cu Cu S S Cd Sn S S Cu Cu S S Cd Sn S S Cu Cu S S Cd Sn S S Cu Cu S S Cd Sn S S Cu Cu S S Cd Sn S S Cu Cu S S Cd Sn S S Cu Cu S S Cd Sn S S Cu Cu S S Cd Sn S S Cu Cu S S Cd Sn S S Cu", "substrate_atoms": 75, "positions_from_the_learned_potential_A": [[-7.1, 1.37, 6.74], [-9.47, 2.74, 7.36], [-9.46, 0.0, 9.33], [-7.1, 1.37, 11.19], [-9.47, 2.73, 12.18], [-7.1, 1.37, 14.15], [-9.47, 2.73, 15.14], [-9.47, -0.0, 16.99], [-7.1, 1.37, 18.84], [-9.47, 2.73, 19.83], [-7.1, 1.37, 21.8], [-9.46, 2.74, 22.76], [-9.41, 0.0, 24.61], [-7.17, 1.49, 26.52], [-9.6, 2.92, 27.38], [-2.37, 1.37, 6.74], [-4.73, 2.74, 7.36], [-4.73, 0.0, 9.33], [-2.37, 1.37, 11.19], [-4.73, 2.73, 12.18], [-2.37, 1.37, 14.15], [-4.73, 2.73, 15.14], [-4.73, -0.0, 16.99], [-2.37, 1.37, 18.84], [-4.73, 2.73, 19.83], [-2.37, 1.37, 21.8], [-4.74, 2.73, 22.79], [-4.8, -0.03, 24.72], [-2.49, 1.28, 26.53], [-4.74, 2.85, 27.47], [-4.74, 5.47, 6.74], [-7.1, -1.36, 7.36], [-7.1, 4.1, 9.33], [-4.73, 5.47, 11.19], [-7.1, -1.37, 12.18], [-4.73, 5.47, 14.15], [-7.1, -1.37, 15.14], [-7.1, 4.1, 16.99], [-4.73, 5.47, 18.84], [-7.1, -1.37, 19.83], [-4.73, 5.47, 21.8], [-7.09, -1.36, 22.77], [-7.06, 4.16, 24.71], [-4.83, 5.58, 26.62], [-7.24, -1.09, 27.8], [-9.47, -2.73, 6.74], [-11.83, -1.36, 7.36], [-11.83, 4.1, 9.33], [-9.47, -2.73, 11.19], [-11.84, -1.37, 12.18], [-9.47, -2.73, 14.15], [-11.84, -1.37, 15.14], [0.0, 0.0, 16.99], [-9.47, -2.73, 18.84], [-11.84, -1.37, 19.83], [-9.47, -2.73, 21.8], [-0.02, 2.74, 22.79], [-11.78, 4.07, 24.63], [-9.4, -2.66, 26.34], [-0.06, 2.55, 27.12], [-0.0, 5.47, 6.74], [-2.37, 6.84, 7.36], [-2.36, 4.1, 9.33], [-11.84, 1.37, 11.19], [-2.37, 6.83, 12.18], [-11.84, 1.37, 14.15], [-2.37, 6.83, 15.14], [-2.37, 4.1, 16.99], [-11.84, 1.37, 18.84], [-2.37, 6.83, 19.83], [-11.84, 1.37, 21.8], [-2.37, 6.83, 22.8], [-2.51, 4.12, 24.7], [-11.72, 1.27, 26.43], [-2.23, 6.59, 27.37], [-3.42, -0.63, 53.74], [-3.34, 5.44, 53.69], [-11.39, 1.5, 53.69], [-1.45, 1.42, 52.17], [-1.45, 5.52, 52.17], [-1.45, 3.55, 50.7], [-1.44, 7.48, 50.7], [-11.31, 3.46, 49.54], [-3.42, -0.64, 49.54], [-11.25, 1.42, 48.44], [-3.48, 5.51, 48.44], [-1.45, 5.51, 46.91], [-1.45, 1.41, 46.93], [-1.45, 7.64, 45.47], [-1.45, 3.38, 45.48], [-3.42, -0.64, 44.3], [-11.31, 3.46, 44.28], [-3.36, 5.52, 43.18], [-11.38, 1.41, 43.18], [-1.45, 1.41, 41.65], [-1.45, 5.51, 41.67], [-1.45, 3.54, 40.22], [-1.45, 7.48, 40.22], [-11.31, 3.46, 39.04], [-3.42, -0.64, 39.03], [-11.25, 1.42, 37.92], [-3.48, 5.51, 37.92], [-1.45, 5.51, 36.39], [-1.45, 1.41, 36.41], [-1.45, 7.64, 34.96], [-1.45, 3.38, 34.96], [-3.42, -0.68, 33.79], [-11.31, 3.53, 33.77], [-3.34, 5.47, 32.69], [-11.4, 1.43, 32.72], [-1.49, 1.54, 31.07], [-1.44, 5.56, 31.18], [-1.32, 3.64, 29.65], [-1.54, 7.52, 29.69], [-11.1, 0.21, 28.85], [-11.32, -0.63, 53.74], [-11.23, -2.76, 53.69], [-7.44, 5.6, 53.69], [-9.34, 1.42, 52.17], [-9.34, -2.68, 52.17], [-9.34, 3.55, 50.7], [-9.33, -0.71, 50.7], [-7.36, -0.64, 49.54], [-11.31, -0.64, 49.54], [-7.31, 5.52, 48.44], [-11.38, -2.69, 48.44], [-9.34, -2.69, 46.91], [-9.34, 1.41, 46.93], [-9.34, -0.56, 45.47], [-9.34, 3.38, 45.48], [-11.31, -0.64, 44.3], [-7.37, -0.64, 44.28], [-11.25, -2.68, 43.18], [-7.43, 5.51, 43.18], [-9.34, 1.41, 41.65], [-9.34, -2.69, 41.67], [-9.34, 3.54, 40.22], [-9.34, -0.72, 40.22], [-7.37, -0.64, 39.04], [-11.31, -0.64, 39.03], [-7.31, 5.52, 37.92], [-11.38, -2.69, 37.92], [-9.34, -2.69, 36.39], [-9.34, 1.41, 36.41], [-9.34, -0.56, 34.96], [-9.34, 3.38, 34.96], [-11.32, -0.67, 33.77], [-7.37, -0.69, 33.8], [-11.27, -2.67, 32.6], [-7.44, 5.52, 32.62], [-9.32, 1.33, 31.31], [-9.35, -2.67, 31.09], [-9.24, 3.4, 29.81], [-9.17, -0.64, 29.66], [-7.27, 2.93, 28.81], [-7.37, 3.47, 53.74], [-7.28, 1.34, 53.69], [-3.5, 1.5, 53.69], [-5.39, 5.52, 52.17], [-5.39, 1.42, 52.17], [-5.4, -0.55, 50.7], [-5.39, 3.38, 50.7], [-3.42, 3.46, 49.54], [-7.37, 3.46, 49.54], [-3.36, 1.42, 48.44], [-7.43, 1.41, 48.44], [-5.39, 1.41, 46.91], [-5.39, 5.51, 46.93], [-5.39, 3.54, 45.47], [-5.4, -0.72, 45.48], [-7.37, 3.46, 44.3], [-3.42, 3.46, 44.28], [-7.31, 1.42, 43.18], [-3.48, 1.41, 43.18], [-5.39, 5.51, 41.65], [-5.39, 1.41, 41.67], [-5.39, -0.56, 40.22], [-5.4, 3.38, 40.22], [-3.42, 3.46, 39.04], [-7.37, 3.46, 39.03], [-3.36, 1.42, 37.92], [-7.43, 1.41, 37.92], [-5.39, 1.41, 36.39], [-5.39, 5.51, 36.41], [-5.39, 3.54, 34.96], [-5.4, -0.72, 34.96], [-7.37, 3.54, 33.8], [-3.42, 3.41, 33.78], [-7.3, 1.42, 32.8], [-3.45, 1.37, 32.68], [-5.34, 5.61, 31.17], [-5.43, 1.4, 31.28], [-5.42, -0.49, 29.7], [-5.31, 3.38, 29.86], [-3.5, 0.21, 28.75]], "relaxed_positions_A": [[-7.1, 1.37, 6.74], [-9.47, 2.74, 7.36], [-9.46, 0.0, 9.33], [-7.1, 1.37, 11.19], [-9.47, 2.73, 12.18], [-7.1, 1.37, 14.15], [-9.47, 2.73, 15.14], [-9.47, 0.0, 16.99], [-7.1, 1.37, 18.84], [-9.47, 2.73, 19.83], [-7.1, 1.37, 21.8], [-9.45, 2.73, 22.77], [-9.41, 0.0, 24.58], [-7.18, 1.48, 26.55], [-9.59, 2.92, 27.36], [-2.37, 1.37, 6.74], [-4.73, 2.74, 7.36], [-4.73, 0.0, 9.33], [-2.37, 1.37, 11.19], [-4.73, 2.73, 12.18], [-2.37, 1.37, 14.15], [-4.73, 2.73, 15.14], [-4.73, 0.0, 16.99], [-2.37, 1.37, 18.84], [-4.73, 2.73, 19.83], [-2.37, 1.37, 21.8], [-4.74, 2.72, 22.8], [-4.8, -0.03, 24.69], [-2.47, 1.27, 26.55], [-4.73, 2.81, 27.45], [-4.74, 5.47, 6.74], [-7.1, -1.36, 7.36], [-7.1, 4.1, 9.33], [-4.73, 5.47, 11.19], [-7.1, -1.37, 12.18], [-4.73, 5.47, 14.15], [-7.1, -1.37, 15.14], [-7.1, 4.1, 16.99], [-4.73, 5.47, 18.84], [-7.1, -1.37, 19.83], [-4.73, 5.47, 21.8], [-7.09, -1.36, 22.77], [-7.07, 4.15, 24.66], [-4.84, 5.57, 26.67], [-7.26, -1.12, 27.8], [-9.47, -2.73, 6.74], [-11.83, -1.36, 7.36], [-11.83, 4.1, 9.33], [-9.47, -2.73, 11.19], [-11.84, -1.37, 12.18], [-9.47, -2.73, 14.15], [-11.84, -1.37, 15.14], [0.0, 0.0, 16.99], [-9.47, -2.73, 18.84], [-11.84, -1.37, 19.83], [-9.47, -2.73, 21.8], [-0.03, 2.74, 22.82], [-11.76, 4.07, 24.6], [-9.39, -2.66, 26.36], [-0.02, 2.53, 27.14], [-0.0, 5.47, 6.74], [-2.37, 6.84, 7.36], [-2.36, 4.1, 9.33], [-11.84, 1.37, 11.19], [-2.37, 6.83, 12.18], [-11.84, 1.37, 14.15], [-2.37, 6.83, 15.14], [-2.37, 4.1, 16.99], [-11.84, 1.37, 18.84], [-2.37, 6.83, 19.83], [-11.84, 1.37, 21.8], [-2.37, 6.83, 22.82], [-2.49, 4.12, 24.67], [-11.72, 1.26, 26.46], [-2.24, 6.58, 27.37], [-3.41, -0.63, 53.77], [-3.32, 5.44, 53.71], [-11.37, 1.49, 53.71], [-1.43, 1.41, 52.19], [-1.43, 5.51, 52.2], [-1.43, 3.55, 50.73], [-1.43, 7.48, 50.73], [-11.29, 3.46, 49.56], [-3.4, -0.64, 49.56], [-11.23, 1.41, 48.46], [-3.47, 5.51, 48.46], [-1.43, 5.51, 46.93], [-1.43, 1.41, 46.95], [-1.43, 7.64, 45.5], [-1.44, 3.38, 45.5], [-3.41, -0.64, 44.32], [-11.3, 3.46, 44.31], [-3.34, 5.51, 43.2], [-11.36, 1.41, 43.2], [-1.43, 1.41, 41.68], [-1.43, 5.51, 41.69], [-1.43, 3.54, 40.24], [-1.44, 7.48, 40.24], [-11.3, 3.46, 39.06], [-3.41, -0.64, 39.05], [-11.23, 1.41, 37.94], [-3.47, 5.51, 37.94], [-1.43, 5.51, 36.42], [-1.43, 1.41, 36.44], [-1.43, 7.64, 34.98], [-1.44, 3.38, 34.98], [-3.41, -0.67, 33.79], [-11.3, 3.51, 33.78], [-3.32, 5.49, 32.7], [-11.37, 1.42, 32.74], [-1.48, 1.52, 31.08], [-1.42, 5.55, 31.18], [-1.36, 3.63, 29.67], [-1.53, 7.51, 29.7], [-11.13, 0.21, 28.88], [-11.3, -0.63, 53.77], [-11.21, -2.76, 53.71], [-7.43, 5.59, 53.71], [-9.32, 1.41, 52.19], [-9.32, -2.69, 52.2], [-9.32, 3.55, 50.73], [-9.32, -0.72, 50.73], [-7.35, -0.64, 49.56], [-11.29, -0.64, 49.56], [-7.29, 5.51, 48.46], [-11.36, -2.69, 48.46], [-9.32, -2.69, 46.93], [-9.32, 1.41, 46.95], [-9.32, -0.56, 45.5], [-9.33, 3.38, 45.5], [-11.3, -0.64, 44.32], [-7.35, -0.64, 44.31], [-11.23, -2.69, 43.2], [-7.41, 5.51, 43.2], [-9.32, 1.41, 41.68], [-9.32, -2.69, 41.69], [-9.32, 3.54, 40.24], [-9.33, -0.72, 40.24], [-7.35, -0.64, 39.06], [-11.3, -0.64, 39.05], [-7.29, 5.51, 37.94], [-11.36, -2.69, 37.94], [-9.32, -2.69, 36.42], [-9.32, 1.41, 36.44], [-9.32, -0.56, 34.98], [-9.33, 3.38, 34.98], [-11.3, -0.67, 33.78], [-7.35, -0.69, 33.8], [-11.26, -2.68, 32.62], [-7.41, 5.52, 32.63], [-9.29, 1.34, 31.3], [-9.33, -2.66, 31.11], [-9.23, 3.42, 29.82], [-9.2, -0.64, 29.67], [-7.28, 2.9, 28.83], [-7.35, 3.47, 53.77], [-7.27, 1.34, 53.71], [-3.48, 1.49, 53.71], [-5.37, 5.51, 52.19], [-5.37, 1.41, 52.2], [-5.38, -0.55, 50.73], [-5.37, 3.38, 50.73], [-3.4, 3.46, 49.56], [-7.35, 3.46, 49.56], [-3.34, 1.41, 48.46], [-7.41, 1.41, 48.46], [-5.38, 1.41, 46.93], [-5.38, 5.51, 46.95], [-5.38, 3.54, 45.5], [-5.38, -0.72, 45.5], [-7.35, 3.46, 44.32], [-3.41, 3.46, 44.31], [-7.29, 1.41, 43.2], [-3.47, 1.41, 43.2], [-5.38, 5.51, 41.68], [-5.38, 1.41, 41.69], [-5.38, -0.56, 40.24], [-5.38, 3.38, 40.24], [-3.41, 3.46, 39.06], [-7.35, 3.46, 39.05], [-3.34, 1.41, 37.94], [-7.41, 1.41, 37.94], [-5.38, 1.41, 36.42], [-5.38, 5.51, 36.44], [-5.38, 3.54, 34.98], [-5.38, -0.72, 34.98], [-7.35, 3.54, 33.81], [-3.4, 3.43, 33.79], [-7.28, 1.42, 32.82], [-3.45, 1.38, 32.7], [-5.32, 5.6, 31.13], [-5.42, 1.39, 31.27], [-5.41, -0.5, 29.69], [-5.3, 3.37, 29.84], [-3.49, 0.22, 28.77]], "largest_force_eV_per_A": 0.015}, "notes_on_the_results": {"warnings": ["Cu₂CdSnS₄'s bare levels, and so the dipole, are those of its partly filled plane, and may be far from a real surface's. So may the line-up, where the crystals hardly bond.", "The comparison with measurements had no search of the whole zone, and took every spin–orbit shift from r²SCAN, so it doesn't test how the edges of CaMg₂Bi₂ are found here."], "why_null": "Values of valence_offset_eV, conduction_offset_eV, interface_dipole_eV and alignment that aren't known to be sound are left out."}, "run_times": ["structure search with the learned potential PET-MAD and D3 (195 atoms): 332 s on 16 vCPUs (Intel Xeon).", "r²SCAN+rVV10 potentials and edges of a bulk crystal in our DFT code, 2 runs (5 to 8 atoms): 5 s each on 16 vCPUs (AMD EPYC).", "HSE06 band edges of a bulk crystal in our DFT code, 2 runs (5 to 8 atoms): 10 to 15 s each on 16 vCPUs (AMD EPYC).", "r²SCAN+rVV10 relaxation of a slab in our DFT code, 3 runs (75 to 195 atoms): 57 to 720 s each on 16 vCPUs (AMD EPYC, Intel Xeon).", "r²SCAN+rVV10 single point of a slab in our DFT code, 3 runs (75 to 195 atoms): 85 to 596 s each on 16 vCPUs (AMD EPYC).", "HSE06 band edges of CaMg₂Bi₂, at listed points and over the zone, in our DFT code (5 atoms): 13 s on 16 vCPUs (AMD EPYC).", "HSE06 band edges of CaMg₂Bi₂ over the zone, without and with spin–orbit coupling, each started from r²SCAN, in our DFT code (5 atoms): 109 s on 16 vCPUs (Intel Xeon).", "HSE06 band edges of Cu₂CdSnS₄, at listed points and over the zone, in our DFT code (8 atoms): 20 s on 16 vCPUs (AMD EPYC)."]}